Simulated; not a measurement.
{"formula": "YSn", "space_group": "Pnma", "property": "orbital make-up of the electronic states", "method": {"name": "r²SCAN, with Löwdin's projections of the states", "program": "our DFT code", "known_error": "In our tests on 61 crystals, our DFT code and VASP agreed within 0.05 eV on a centre and 1 point on a share nine times in ten, but another choice of orbitals often changes a share by 10 to 60% of itself, and typically moves a centre by 0.1 eV, or by 0.3 for an early metal's d and 0.7 for a metal's p."}, "notes": ["Our DFT code projects the states on free atoms' orbitals, made orthogonal by Löwdin's method, and our own script averages over energy, so counts and shares are approximate.", "A shell's centre is the mean energy of the middle 80% of its filled states, over all its element's atoms, and its marks are the means around their 10% and 90% points. Its count includes its share of the bonds, so a formally empty shell has one too.", "Energies are from the Fermi level, and states are counted down to −17 eV. A shell may have gaps between its marks, so its centre is a mean and needn't be a level. Weight in a distant band can pull a mark far out, and the centre too.", "Densities of states are of both spins, and are converged to about 5%, except beside narrow peaks and in dips. Those at the Fermi level are averaged over about 0.1 eV, so beside a steep edge they take in its tail.", "The rest of the states lies in shells that aren't named, such as most elements' outer s, or in no orbital, as between the atoms. Most metals' empty p shells aren't projected on, so their neighbours' counts and shares take in part of that weight.", "The d shell of Y is wide enough to take in part of the neighbours' states, so its weight in the filled states and at the Fermi level can be too high.", "These states are calculated without spin–orbit coupling, which would split Sn 5p."], "values": {"filled_shells": {"Y 4d": {"electrons_per_atom": 2.1, "centre_eV": -1.87, "lower_mark_eV": -6.2, "upper_mark_eV": -0.3}, "Sn 5s": {"electrons_per_atom": 1.3, "centre_eV": -7.76, "lower_mark_eV": -9.5, "upper_mark_eV": -5.0}, "Sn 5p": {"electrons_per_atom": 3.0, "centre_eV": -2.57, "lower_mark_eV": -5.5, "upper_mark_eV": -1.0}}, "states_at_the_fermi_level_per_eV_per_atom": 0.44, "mean_states_per_eV_per_atom_in_ranges_from_the_fermi_level": {"−1.5 to 0 eV": 0.52, "−0.3 to 0 eV": 0.44, "0 to 0.3 eV": 0.49, "0 to 1.5 eV": 0.48}, "shares_at_the_fermi_level_percent": {"Y 4d": 73, "Sn 5p": 21, "Sn 5s": 1, "the rest": 5}, "states_at_the_fermi_level_per_eV_per_atom_of_its_element": {"Y 4d": 0.64, "Sn 5s": 0.011, "Sn 5p": 0.18}}, "structure": {"cell": {"a": 8.413, "b": 4.262, "c": 6.139}, "sites": [["Y", "4c", 0.1815, 0.25, 0.1243], ["Sn", "4c", 0.0451, 0.25, 0.6564]], "relaxed_in": "r²SCAN", "starting_structure": "a guess, made by putting other elements into a known structure and scaling its cell"}, "ground_state": {"method": "r²SCAN", "program": "our DFT code", "energy_above_hull_meV_per_atom": 13, "magnetic_order": "none"}, "notes_on_the_results": {"notes": ["Within 1.5 eV of the Fermi level the density of states, per eV and atom and averaged over about 0.1 eV, is highest (0.81) at −0.60 eV. It stays above half of that from −1.03 to +0.88 eV. Within 1.5 eV of the Fermi level it is lowest (0.30) at +1.00 eV.", "The remaining notes are on the crystal's structure and ground state.", "The crystal lies 13 meV per atom above another structure of this formula, one built by analogy in space group Cmcm."]}, "run_times": {"this_property": ["Our DFT code, r²SCAN single point with density of states (8 atoms, 240 k-points, 1,408-point k-mesh for the density of states): 23 s on 16 vCPUs (AMD EPYC)."]}}